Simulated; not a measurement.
{"material": "amorphous Si₃₇Al₂₉Sr₂₇Ti₇ oxynitride with 34% N", "family": "silicate, aluminate and oxynitride glasses", "design": {"Al": 29, "Mg": 0, "Sr": 27, "La": 0, "Y": 0, "Sc": 0, "Ta": 0, "Ti": 7, "nitrogen": 34}, "nominal_atomic_percent": {"Si": 15.71, "Al": 12.32, "Sr": 11.47, "Ti": 2.97, "O": 37.97, "N": 19.56}, "method": "One small cell of this glass, which a learned potential quenched from the melt. r²SCAN in the DFT code relaxed the atoms without spin, in a cell whose volume the potential had set, and HSE06 was run on the result. A gap lies between a cell's highest filled and lowest empty levels at Γ, so tail and defect states count. The formation energy is from the elements' crystals and O₂ and N₂ molecules, with no correction. The quench is many orders of magnitude faster than any real melt's, and the glass has no hydrogen or pores, so a deposited film may be denser or lighter. This composition may crystallise, unmix or lose nitrogen when it is really melted.", "check_against_measurements": "None of these values has been checked against measurements.", "atoms_in_the_cell": {"Al": 10, "N": 16, "O": 30, "Si": 12, "Sr": 9, "Ti": 3}, "shows_crystalline_order": false, "formation_energy_ev_per_atom": -2.465, "r2scan_gap_ev": 2.832, "hse06_gap_ev": 3.689, "relaxation": {"converged": true, "steps": 7, "energy_change_ev": -0.17, "largest_force_left_ev_per_angstrom": 0.052}, "structure_from_the_learned_potential": {"cubic_cell_side_angstrom": 10.303, "positions_angstrom": {"Al": [[8.22, 6.154, 8.913], [2.147, 8.689, 5.395], [4.56, 0.178, 9.394], [5.703, 6.176, 7.724], [4.471, 1.682, 4.731], [5.989, 7.829, 0.274], [2.934, 5.442, 8.64], [5.73, 0.987, 6.86], [9.712, 9.622, 5.81], [5.865, 5.59, 2.223]], "N": [[0.511, 8.171, 9.252], [7.598, 0.218, 2.946], [4.835, 6.813, 1.289], [5.294, 5.865, 4.008], [6.305, 2.584, 7.566], [4.698, 4.765, 6.581], [0.577, 8.216, 6.234], [9.895, 9.07, 1.88], [9.217, 5.901, 0.083], [1.233, 2.056, 7.166], [7.235, 5.0, 7.961], [5.915, 0.626, 5.113], [2.122, 7.993, 1.243], [2.607, 3.002, 1.372], [3.721, 3.75, 8.862], [3.968, 1.975, 6.615]], "O": [[10.157, 0.234, 4.374], [9.164, 6.897, 7.612], [2.364, 5.672, 0.004], [9.615, 2.306, 9.047], [1.123, 0.923, 2.234], [9.109, 3.697, 1.682], [1.757, 9.008, 3.694], [4.17, 6.681, 8.598], [5.767, 10.177, 8.166], [7.348, 8.587, 0.961], [5.989, 7.198, 6.27], [3.33, 1.255, 3.476], [8.513, 0.452, 0.324], [2.947, 0.522, 8.744], [0.048, 6.037, 2.375], [4.987, 1.54, 0.126], [9.35, 0.432, 7.15], [2.687, 10.129, 6.181], [6.72, 7.205, 9.08], [4.608, 9.004, 0.027], [1.475, 5.943, 7.668], [8.946, 3.027, 6.6], [8.058, 9.111, 5.348], [5.525, 4.09, 1.289], [1.383, 3.162, 3.792], [7.627, 5.764, 2.466], [3.581, 7.718, 4.987], [7.077, 4.179, 5.354], [4.761, 3.326, 4.258], [5.936, 8.485, 3.979]], "Si": [[2.592, 1.061, 7.209], [8.286, 9.758, 1.613], [2.147, 2.159, 2.765], [0.555, 9.865, 3.049], [7.439, 3.698, 6.954], [5.146, 7.33, 4.88], [0.465, 7.352, 7.733], [5.443, 4.54, 5.046], [9.904, 1.954, 7.497], [6.931, 9.83, 4.321], [9.006, 5.345, 1.678], [4.696, 3.314, 7.517]], "Sr": [[2.026, 4.014, 5.945], [8.017, 9.307, 8.649], [2.483, 5.545, 2.584], [8.973, 2.367, 3.791], [7.434, 2.589, 0.024], [8.258, 6.66, 5.121], [0.661, 3.913, 10.207], [0.749, 0.298, 10.087], [3.956, 9.311, 2.553]], "Ti": [[4.171, 3.172, 0.403], [3.419, 7.31, 0.143], [0.357, 7.529, 0.758]]}}, "structure_relaxed_by_dft": {"cubic_cell_side_angstrom": 10.303, "positions_angstrom": {"Al": [[8.229, 6.141, 8.906], [2.159, 8.702, 5.395], [4.551, 0.159, 9.386], [5.702, 6.213, 7.736], [4.458, 1.692, 4.739], [5.996, 7.817, 0.266], [2.982, 5.457, 8.634], [5.73, 0.993, 6.868], [9.706, 9.619, 5.804], [5.896, 5.57, 2.241]], "N": [[0.519, 8.165, 9.265], [7.572, 0.205, 2.917], [4.888, 6.795, 1.306], [5.324, 5.868, 4.025], [6.322, 2.587, 7.59], [4.683, 4.774, 6.606], [0.586, 8.218, 6.225], [9.89, 9.068, 1.898], [9.235, 5.949, 0.092], [1.234, 2.051, 7.182], [7.27, 5.038, 7.868], [5.933, 0.662, 5.112], [2.139, 7.909, 1.333], [2.6, 3.029, 1.376], [3.751, 3.755, 8.89], [3.98, 1.979, 6.631]], "O": [[10.129, 0.255, 4.376], [9.178, 6.915, 7.612], [2.38, 5.692, 10.288], [9.571, 2.337, 9.007], [1.096, 0.95, 2.238], [9.082, 3.681, 1.643], [1.777, 9.076, 3.706], [4.179, 6.711, 8.606], [5.777, 10.188, 8.177], [7.373, 8.59, 0.905], [5.971, 7.232, 6.277], [3.327, 1.254, 3.474], [8.545, 0.453, 0.32], [2.934, 0.509, 8.748], [0.083, 5.968, 2.355], [4.98, 1.52, 0.13], [9.348, 0.426, 7.153], [2.699, 10.125, 6.192], [6.727, 7.196, 9.07], [4.607, 8.996, 0.028], [1.481, 5.93, 7.677], [8.945, 3.007, 6.543], [8.055, 9.109, 5.334], [5.537, 4.064, 1.311], [1.409, 3.186, 3.798], [7.659, 5.748, 2.492], [3.561, 7.69, 4.986], [7.034, 4.117, 5.318], [4.653, 3.357, 4.277], [5.912, 8.5, 3.981]], "Si": [[2.603, 1.056, 7.214], [8.287, 9.752, 1.593], [2.145, 2.169, 2.763], [0.545, 9.886, 3.061], [7.437, 3.685, 6.922], [5.135, 7.34, 4.886], [0.475, 7.354, 7.734], [5.403, 4.54, 5.062], [9.896, 1.953, 7.476], [6.922, 9.836, 4.314], [9.021, 5.332, 1.666], [4.709, 3.321, 7.542]], "Sr": [[2.055, 3.979, 5.944], [8.004, 9.287, 8.658], [2.473, 5.49, 2.573], [8.897, 2.358, 3.742], [7.418, 2.571, 0.006], [8.223, 6.637, 5.213], [0.65, 3.955, 10.132], [0.73, 0.315, 10.068], [3.966, 9.321, 2.564]], "Ti": [[4.177, 3.148, 0.413], [3.423, 7.318, 0.207], [0.359, 7.539, 0.758]]}}, "run_times": ["a learned potential's quench at 7 K/ps in LAMMPS, 4 melts to a run, 4 runs (400 to 403 atoms): 4,272 to 4,483 s each on 4 vCPUs (AMD EPYC).", "a learned potential's quench of 6 small cells in LAMMPS (80 atoms): 186 s on 4 vCPUs (Intel Xeon).", "r²SCAN relaxation, 6 runs (78 to 83 atoms): 29 to 74 s each on 16 vCPUs (AMD EPYC, Intel Xeon).", "r²SCAN single point, 6 runs (78 to 83 atoms): 7 to 9 s each on 16 vCPUs (AMD EPYC, Intel Xeon).", "HSE06 single point, 6 runs (78 to 83 atoms): 12 to 31 s each on 16 vCPUs (AMD EPYC, Intel Xeon)."]}